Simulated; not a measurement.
{"material": "Pnma NdScO₃(101) on P4/nmm BaZrN₂(001)", "family": "junctions of semiconductors and insulators", "design": {"substrate": "BaZrN2", "film": "NdScO3", "fit": 1}, "method": "One abrupt interface between two stoichiometric slabs in vacuum, at 0 K, with the film strained to the substrate. Indices are on the axes of each space group's standard setting. Each crystal was relaxed beforehand in r²SCAN+rVV10 in VASP. The learned potential PET-MAD ranked its faces and endings, and with D3 chose the arrangement, and but for magnetic metals and some other magnets set the film's thinning and inner displacements and each slab's far face, which DFT holds as they are. r²SCAN+rVV10 in our DFT code (PAW, 480 eV, dipole correction) relaxed up to 6 Å on each side of the interface, and the same atoms of each slab alone, for up to three pairs of endings. The values are those of the pair with the highest work of separation less the cost of its two cuts, which is the potential's less what the bare slabs gain in DFT. Band edges are those of the unstrained bulk crystals in HSE06, plus any spin–orbit shift from r²SCAN in VASP, lined up by the atoms' potentials in each slab's middle, and followed to the interface along any field there.", "check_against_measurements": {"summary": "The valence offsets were compared with published measurements on 103 pairs, whatever face was measured, and the conduction offsets on 40, many of them derived from measured gaps. They were 0.91 and 0.93 eV off (root mean square). Half of the valence offsets were within 0.38 eV, but 19 missed by over 1 eV, and the worst by 3.9 eV. Sorted afterwards, those with a face that is said to be made neutral by a partly filled plane, or with a warning of a field, did no better than predicting no change, and those with a gap of over 6 eV were about 1.2 eV off. The work and the dipole are unchecked. About a fifth of the library was added after this comparison: most of its magnets, ordered alloys and semimetals, every crystal of over 24 atoms, and those with Pr, Nd or a noble gas.", "properties": {"valence offset": {"bar": "missed, with a mean error in a change of 0.92 eV, against a bar of 0.35 and 1.76 for predicting no change", "least_change_taken_as_resolved": "0.95 eV"}, "conduction offset": {"bar": "missed, with a mean error in a change of 0.70 eV, against a bar of 0.35 and 1.42 for predicting no change", "least_change_taken_as_resolved": "0.95 eV"}}}, "warnings": ["The 4f electrons of Nd are held in the core, as for a trivalent atom, by pslibrary's PAW files with an added f projector that was set by agreement with VASP.", "In real NdScO₃, 4f levels can lie inside this gap, which may then be narrower by half an eV or more, and neither code has them.", "Nothing tests how far the two crystals would react in time, or whether this interface could be grown. Other faces, endings or oxygen contents can give very different values."], "caution": "Some of these results are doubtful; see the notes after them.", "substrate": {"formula": "BaZrN2", "space_group": "P4/nmm", "lattice_lengths_A": [4.163, 4.163, 8.362], "face": "(001)", "cells_in_the_ending": 1, "outer_planes_before_relaxing": "BaN, Zr at 2.2 Å, N₂ at 2.9 Å", "on_the_relaxed_bare_face": "each element's outermost atom lies at a depth of 0.0 Å for Ba, 0.3 Å for N and 2.2 Å for Zr", "hse06_gap_eV": 1.98, "r2scan_rvv10_gap_without_spin_orbit_coupling_eV": 1.43, "spin_orbit_coupling_included": true, "bare_ionisation_energy_eV": 2.71, "bare_electron_affinity_eV": 0.73}, "film": {"formula": "NdScO3", "space_group": "Pnma", "lattice_lengths_A": [5.796, 8.004, 5.571], "face": "(101)", "cells_in_the_ending": 1, "outer_planes_before_relaxing": "O₃, Sc₄O at 0.5 Å, O₃ at 0.9 Å, Nd₂O₄ at 2.3 Å (the cut goes through a plane of O₄, and leaves it partly filled, with O₃)", "on_the_relaxed_bare_face": "each element's outermost atom lies at a depth of 0.0 Å for O, 0.2 Å for Sc and 1.8 Å for Nd", "note": "The lattice lengths are the unstrained crystal's, and the bare levels the strained film's.", "hse06_gap_eV": 6.12, "r2scan_rvv10_gap_without_spin_orbit_coupling_eV": 4.91, "spin_orbit_coupling_included": true, "bare_ionisation_energy_eV": 5.98, "bare_electron_affinity_eV": -0.14}, "fit": "1 cell of NdScO₃(101) on 4 of BaZrN₂(001), with [10-1] along [100], in 69.3 Å² and 196 atoms; the film is strained by +4.0% and +3.6% in the plane and −2.9% along its normal", "values": {"valence_offset_eV": -2.03, "conduction_offset_eV": 2.11, "work_of_separation_J_per_m2": 2.46, "shortest_distance_across_A": 2.16, "interface_dipole_eV": 1.24, "alignment": "straddling (type I), with the lower conduction edge in BaZrN₂ and the higher valence edge in BaZrN₂"}, "standard_errors": {}, "definitions": {"valence_offset_eV": "The film's valence edge less the substrate's.", "conduction_offset_eV": "The film's conduction edge less the substrate's.", "work_of_separation_J_per_m2": "The energy to part the interface into two relaxed slabs, with the film still strained.", "shortest_distance_across_A": "The shortest distance between an atom of the substrate and one of the film.", "interface_dipole_eV": "How far joining raises the film's levels against the substrate's, from where a common vacuum level puts them."}, "search": ["the learned potential PET-MAD, with D3's dispersion, relaxed 30 placings of 3 pairs of endings, and has a work of separation of 2.45 J/m² for this one", "BaZrN₂ ends, before relaxing and in one cell of its face, in BaN, Zr at 2.2 Å, N₂ at 2.9 Å", "NdScO₃ ends, before relaxing and in one cell of its face, in O₃, Sc₄O at 0.5 Å, O₃ at 0.9 Å, Nd₂O₄ at 2.3 Å (the cut goes through a plane of O₄, and leaves it partly filled, with O₃)", "the potential has no spin, and was given La in place of Nd"], "other_endings": ["in the same DFT with NdScO₃ ending in O, Nd₂O₄ at 1.3 Å, Nd₂ at 1.6 Å, O₃ at 2.9 Å (the cut goes through a plane of O₃, and leaves it partly filled, with O), which ranks 0.48 J/m² behind: valence offset −1.98 eV, conduction offset +2.16 eV, dipole +1.69 eV and work of separation 1.98 J/m², with a bare ionisation energy of 6.38 eV for NdScO₃ and O–Ba nearest across (its joined cell's furthest atom, of O, moved 0.64 Å)", "in the same DFT with NdScO₃ ending in Nd₂O₂, O₃ at 1.5 Å, Sc₄O at 2.0 Å, O₃ at 2.4 Å (the cut goes through a plane of Nd₄O₄, and leaves it partly filled, with Nd₂O₂), which ranks 1.19 J/m² behind: valence offset −2.12 eV, conduction offset +2.02 eV, dipole +1.28 eV and work of separation 1.19 J/m², with a bare ionisation energy of 6.11 eV for NdScO₃ and O–Ba nearest across (its joined cell's furthest atom, of O, moved 0.53 Å)"], "bonding": "shortest distance across 2.16 Å (Sc–N, the film's atom first); contacts within 1.17 times their covalent radii and 0.7 Å of both atoms' shortest: Sc–N 5.8 per nm² at 2.16–2.20 Å, O–Ba 14.4 per nm² at 2.50–3.14 Å", "structure": {"cell_A": [[8.325, 0.0, 0.0], [0.0, 8.325, 0.0], [0.0, 0.0, 57.6]], "symbols": "Ba N Zr N N Zr N Ba Ba N Zr N N Zr N Ba Ba N Zr N N Zr N Ba Ba N Zr N N Zr N Ba Ba N Zr N N Zr N Ba Ba N Zr N N Zr N Ba Ba N Zr N N Zr N Ba Ba N Zr N N Zr N Ba Ba N Zr N N Zr N Ba Ba N Zr N N Zr N Ba Ba N Zr N N Zr N Ba Ba N Zr N N Zr N Ba O Nd Nd O O O O Nd Nd O O O O Sc Sc Sc Sc O O O O Nd Nd O O O O Nd Nd O O O O Sc Sc Sc Sc O O O O Nd Nd O O O O Nd Nd O O O O Sc Sc Sc Sc O O O O Nd Nd O O O O Nd Nd O O O O Sc Sc Sc Sc O O O O Nd Nd O O O O Nd Nd O O O O Sc Sc Sc Sc O O O", "substrate_atoms": 96, "positions_from_the_learned_potential_A": [[0.01, 2.08, 7.07], [2.08, 8.32, 7.42], [2.08, 8.32, 9.4], [0.0, 8.32, 10.13], [2.08, 2.08, 10.14], [8.33, 2.08, 10.86], [0.0, 2.08, 12.85], [2.08, 0.0, 13.03], [0.0, 2.08, 15.57], [2.08, 0.0, 15.76], [2.08, 0.0, 17.75], [0.0, 0.0, 18.48], [2.08, 2.08, 18.48], [0.0, 2.08, 19.22], [0.0, 2.08, 21.21], [2.08, 0.0, 21.39], [0.0, 2.08, 23.93], [2.08, 0.0, 24.12], [2.09, 0.0, 26.12], [0.0, 0.0, 26.84], [2.1, 2.09, 26.84], [8.32, 2.11, 27.53], [8.31, 2.17, 29.48], [1.99, 8.33, 29.74], [0.01, 6.24, 7.07], [2.08, 4.16, 7.42], [2.08, 4.16, 9.4], [0.0, 4.16, 10.13], [2.08, 6.24, 10.14], [8.33, 6.24, 10.86], [0.0, 6.24, 12.85], [2.08, 4.16, 13.03], [0.0, 6.24, 15.57], [2.08, 4.16, 15.76], [2.08, 4.16, 17.75], [0.0, 4.16, 18.48], [2.08, 6.24, 18.48], [0.0, 6.24, 19.22], [0.0, 6.24, 21.21], [2.08, 4.16, 21.39], [0.0, 6.24, 23.93], [2.08, 4.16, 24.12], [2.09, 4.16, 26.1], [0.0, 4.16, 26.76], [2.1, 6.24, 26.84], [8.32, 6.22, 27.53], [8.31, 6.16, 29.48], [2.03, 4.17, 29.83], [4.17, 2.08, 7.07], [6.24, 8.32, 7.42], [6.24, 8.32, 9.4], [4.17, 8.32, 10.13], [6.24, 2.08, 10.14], [4.16, 2.08, 10.86], [4.16, 2.08, 12.85], [6.24, 0.0, 13.03], [4.16, 2.08, 15.57], [6.24, 0.0, 15.76], [6.24, 0.0, 17.75], [4.16, 0.0, 18.48], [6.24, 2.08, 18.48], [4.16, 2.08, 19.22], [4.16, 2.08, 21.21], [6.24, 0.0, 21.39], [4.16, 2.08, 23.93], [6.24, 0.0, 24.12], [6.23, 0.0, 26.11], [4.16, 0.0, 26.89], [6.23, 2.08, 26.83], [4.17, 2.1, 27.6], [4.2, 2.18, 29.58], [6.3, 0.0, 29.74], [4.17, 6.24, 7.07], [6.24, 4.16, 7.42], [6.24, 4.16, 9.4], [4.17, 4.16, 10.13], [6.24, 6.24, 10.14], [4.16, 6.24, 10.86], [4.16, 6.24, 12.85], [6.24, 4.16, 13.03], [4.16, 6.24, 15.57], [6.24, 4.16, 15.76], [6.24, 4.16, 17.75], [4.16, 4.16, 18.48], [6.24, 6.24, 18.48], [4.16, 6.24, 19.22], [4.16, 6.24, 21.21], [6.24, 4.16, 21.39], [4.16, 6.24, 23.93], [6.24, 4.16, 24.12], [6.23, 4.16, 26.1], [4.16, 4.16, 26.84], [6.23, 6.25, 26.82], [4.17, 6.23, 27.6], [4.2, 6.15, 29.58], [6.29, 4.16, 29.84], [7.31, 4.19, 50.53], [1.15, 4.11, 49.74], [5.39, 4.19, 49.59], [8.15, 1.49, 49.34], [8.1, 6.98, 49.35], [2.98, 2.46, 49.49], [3.11, 5.71, 49.51], [6.26, 0.05, 49.18], [1.66, 0.07, 49.15], [3.97, 0.0, 48.11], [5.75, 2.48, 47.96], [5.77, 5.83, 47.91], [0.15, 4.18, 47.67], [3.64, 6.25, 47.61], [7.88, 6.25, 47.45], [7.87, 2.12, 47.4], [3.66, 2.09, 47.58], [7.19, 0.03, 47.13], [1.58, 1.59, 47.08], [1.59, 6.77, 47.12], [3.49, 4.16, 46.96], [5.65, 4.2, 45.76], [1.5, 4.18, 45.63], [4.1, 1.62, 45.5], [4.09, 6.7, 45.52], [7.45, 2.61, 45.46], [7.5, 5.77, 45.48], [1.92, 0.01, 45.32], [5.86, 8.32, 45.21], [8.15, 0.02, 44.11], [1.67, 2.48, 43.95], [1.72, 5.79, 43.86], [4.33, 4.2, 43.79], [7.95, 6.26, 43.5], [3.78, 6.26, 43.5], [3.78, 2.09, 43.51], [7.95, 2.09, 43.51], [3.25, 8.31, 43.22], [5.9, 1.69, 43.07], [5.86, 6.71, 43.15], [7.75, 4.17, 42.9], [1.66, 4.14, 41.84], [5.69, 4.16, 41.74], [0.21, 1.7, 41.56], [0.02, 6.84, 41.57], [3.36, 2.49, 41.55], [3.56, 5.67, 41.54], [6.2, 0.02, 41.38], [1.91, 0.05, 41.27], [4.16, 0.02, 40.2], [6.0, 2.48, 40.05], [6.04, 5.79, 39.96], [0.33, 4.2, 39.89], [3.95, 6.26, 39.6], [8.11, 6.26, 39.6], [8.11, 2.09, 39.6], [3.95, 2.09, 39.61], [7.57, 8.31, 39.32], [1.9, 1.69, 39.17], [1.86, 6.71, 39.25], [3.75, 4.17, 39.0], [5.99, 4.14, 37.94], [1.7, 4.16, 37.83], [4.54, 1.7, 37.66], [4.34, 6.84, 37.67], [7.68, 2.49, 37.65], [7.89, 5.67, 37.64], [2.2, 0.02, 37.48], [6.24, 0.05, 37.36], [0.22, 0.0, 36.16], [2.01, 2.54, 35.99], [2.03, 5.79, 35.95], [4.69, 4.2, 35.96], [8.24, 6.21, 35.71], [4.12, 6.24, 35.67], [4.12, 2.13, 35.65], [8.23, 2.12, 35.68], [3.55, 0.04, 35.37], [6.17, 1.64, 35.33], [6.18, 6.73, 35.41], [8.03, 4.16, 35.15], [1.95, 4.2, 33.94], [6.03, 4.17, 33.79], [0.21, 1.62, 33.74], [0.21, 6.69, 33.74], [3.91, 2.74, 33.64], [3.92, 5.65, 33.66], [6.55, 0.0, 33.62], [1.95, 0.0, 33.56], [4.57, 0.01, 32.08], [6.22, 2.49, 31.99], [6.22, 5.84, 31.98], [0.45, 4.17, 31.99], [4.18, 6.41, 31.74], [0.03, 6.22, 31.7], [0.03, 2.11, 31.7], [4.18, 1.93, 31.74], [7.98, 8.33, 31.62], [2.12, 1.69, 31.73], [2.12, 6.61, 31.73]], "relaxed_positions_A": [[0.01, 2.08, 7.07], [2.08, 8.32, 7.42], [2.08, 8.32, 9.4], [0.0, 8.32, 10.13], [2.08, 2.08, 10.14], [8.33, 2.08, 10.86], [0.0, 2.08, 12.85], [2.08, 0.0, 13.03], [0.0, 2.08, 15.57], [2.08, 0.0, 15.76], [2.08, 0.0, 17.75], [0.0, 0.0, 18.48], [2.08, 2.08, 18.48], [0.0, 2.08, 19.22], [0.0, 2.08, 21.21], [2.08, 0.0, 21.39], [0.0, 2.08, 23.93], [2.08, 0.0, 24.12], [2.09, 0.0, 26.11], [0.0, 0.0, 26.85], [2.1, 2.09, 26.84], [8.33, 2.11, 27.54], [8.31, 2.17, 29.51], [1.98, 8.33, 29.72], [0.01, 6.24, 7.07], [2.08, 4.16, 7.42], [2.08, 4.16, 9.4], [0.0, 4.16, 10.13], [2.08, 6.24, 10.14], [8.33, 6.24, 10.86], [0.0, 6.24, 12.85], [2.08, 4.16, 13.03], [0.0, 6.24, 15.57], [2.08, 4.16, 15.76], [2.08, 4.16, 17.75], [0.0, 4.16, 18.48], [2.08, 6.24, 18.48], [0.0, 6.24, 19.22], [0.0, 6.24, 21.21], [2.08, 4.16, 21.39], [0.0, 6.24, 23.93], [2.08, 4.16, 24.12], [2.1, 4.16, 26.1], [0.0, 4.16, 26.76], [2.1, 6.24, 26.84], [8.32, 6.22, 27.54], [8.31, 6.15, 29.51], [2.05, 4.17, 29.86], [4.17, 2.08, 7.07], [6.24, 8.32, 7.42], [6.24, 8.32, 9.4], [4.17, 8.32, 10.13], [6.24, 2.08, 10.14], [4.16, 2.08, 10.86], [4.16, 2.08, 12.85], [6.24, 0.0, 13.03], [4.16, 2.08, 15.57], [6.24, 0.0, 15.76], [6.24, 0.0, 17.75], [4.16, 0.0, 18.48], [6.24, 2.08, 18.48], [4.16, 2.08, 19.22], [4.16, 2.08, 21.21], [6.24, 0.0, 21.39], [4.16, 2.08, 23.93], [6.24, 0.0, 24.12], [6.24, 0.0, 26.11], [4.17, 0.0, 26.9], [6.24, 2.08, 26.83], [4.17, 2.1, 27.61], [4.22, 2.17, 29.61], [6.32, 0.0, 29.73], [4.17, 6.24, 7.07], [6.24, 4.16, 7.42], [6.24, 4.16, 9.4], [4.17, 4.16, 10.13], [6.24, 6.24, 10.14], [4.16, 6.24, 10.86], [4.16, 6.24, 12.85], [6.24, 4.16, 13.03], [4.16, 6.24, 15.57], [6.24, 4.16, 15.76], [6.24, 4.16, 17.75], [4.16, 4.16, 18.48], [6.24, 6.24, 18.48], [4.16, 6.24, 19.22], [4.16, 6.24, 21.21], [6.24, 4.16, 21.39], [4.16, 6.24, 23.93], [6.24, 4.16, 24.12], [6.24, 4.16, 26.1], [4.17, 4.16, 26.85], [6.24, 6.24, 26.82], [4.18, 6.23, 27.61], [4.22, 6.16, 29.61], [6.31, 4.16, 29.87], [7.27, 4.19, 50.45], [1.1, 4.1, 49.67], [5.34, 4.19, 49.52], [8.11, 1.49, 49.27], [8.06, 6.98, 49.28], [2.93, 2.45, 49.42], [3.06, 5.71, 49.43], [6.21, 0.05, 49.11], [1.62, 0.07, 49.08], [3.93, 0.0, 48.04], [5.71, 2.48, 47.89], [5.72, 5.83, 47.84], [0.1, 4.18, 47.6], [3.6, 6.25, 47.54], [7.84, 6.25, 47.37], [7.83, 2.11, 47.33], [3.61, 2.08, 47.51], [7.15, 0.03, 47.06], [1.54, 1.59, 47.0], [1.55, 6.76, 47.05], [3.44, 4.15, 46.89], [5.61, 4.2, 45.69], [1.46, 4.17, 45.56], [4.06, 1.62, 45.43], [4.05, 6.7, 45.45], [7.41, 2.61, 45.39], [7.46, 5.77, 45.41], [1.87, 0.01, 45.25], [5.82, 8.32, 45.13], [8.11, 0.02, 44.03], [1.62, 2.48, 43.88], [1.67, 5.79, 43.79], [4.28, 4.2, 43.72], [7.9, 6.25, 43.43], [3.74, 6.25, 43.43], [3.74, 2.09, 43.43], [7.9, 2.09, 43.44], [3.2, 8.31, 43.15], [5.85, 1.69, 43.0], [5.81, 6.71, 43.08], [7.7, 4.16, 42.83], [1.62, 4.13, 41.77], [5.65, 4.16, 41.66], [0.16, 1.69, 41.49], [-0.03, 6.84, 41.5], [3.31, 2.49, 41.48], [3.52, 5.67, 41.47], [6.16, 0.02, 41.31], [1.86, 0.05, 41.19], [4.11, 0.02, 40.13], [5.95, 2.48, 39.97], [6.0, 5.79, 39.89], [0.28, 4.2, 39.82], [3.9, 6.25, 39.53], [8.07, 6.25, 39.53], [8.06, 2.09, 39.53], [3.91, 2.09, 39.53], [7.53, 8.31, 39.25], [1.85, 1.69, 39.09], [1.81, 6.71, 39.17], [3.7, 4.16, 38.93], [5.94, 4.13, 37.87], [1.65, 4.16, 37.76], [4.49, 1.69, 37.59], [4.3, 6.84, 37.6], [7.64, 2.49, 37.58], [7.84, 5.67, 37.57], [2.16, 0.02, 37.4], [6.19, 0.05, 37.29], [0.17, -0.01, 36.19], [1.97, 2.59, 35.96], [1.99, 5.74, 35.94], [4.72, 4.2, 35.92], [8.2, 6.22, 35.67], [4.09, 6.25, 35.62], [4.09, 2.12, 35.6], [8.19, 2.12, 35.64], [3.44, 0.04, 35.33], [6.13, 1.59, 35.27], [6.14, 6.77, 35.35], [7.97, 4.15, 35.08], [1.9, 4.19, 33.97], [5.96, 4.17, 33.78], [0.22, 1.56, 33.73], [0.23, 6.73, 33.73], [3.85, 2.78, 33.62], [3.86, 5.62, 33.64], [6.6, -0.01, 33.57], [1.95, -0.01, 33.49], [4.6, 0.01, 32.17], [6.23, 2.49, 32.05], [6.23, 5.84, 32.05], [0.5, 4.16, 32.02], [4.2, 6.42, 31.76], [0.04, 6.22, 31.7], [0.05, 2.1, 31.71], [4.2, 1.91, 31.76], [7.98, 8.32, 31.6], [2.13, 1.65, 31.74], [2.13, 6.66, 31.73]], "largest_force_eV_per_A": 0.026}, "notes_on_the_results": {"warnings": ["NdScO₃'s bare levels, and so the dipole, are those of its partly filled plane, and may be far from a real surface's. So may the line-up, where the crystals hardly bond."]}, "run_times": ["structure search with the learned potential PET-MAD and D3 (196 atoms): 377 s on 16 vCPUs (AMD EPYC).", "r²SCAN+rVV10 potentials and edges of a bulk crystal in our DFT code, 2 runs (8 to 20 atoms): 4 to 8 s each on 16 vCPUs (AMD EPYC).", "HSE06 band edges of a bulk crystal in our DFT code (8 atoms): 23 s on 16 vCPUs (AMD EPYC).", "HSE06 band edges of a bulk crystal in our DFT code (20 atoms): 75 s on 60 vCPUs (AMD EPYC).", "r²SCAN+rVV10 relaxation of a slab in our DFT code, 7 runs (96 to 196 atoms): 97 to 1,380 s each on 16 vCPUs (Intel Xeon).", "r²SCAN+rVV10 single point of a slab in our DFT code, 3 runs (196 atoms): 357 to 501 s each on 60 vCPUs (Intel Xeon).", "r²SCAN+rVV10 single point of a slab in our DFT code, 4 runs (96 to 100 atoms): 97 to 187 s each on 16 vCPUs (AMD EPYC, Intel Xeon)."]}